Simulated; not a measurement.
{"formula": "CsScNpS5", "space_group": "Cmcm", "property": "orbital make-up of the electronic states", "method": {"name": "r²SCAN+rVV10, with Löwdin's projections of the states", "program": "our DFT code", "known_error": "In our tests on 61 crystals, our DFT code and VASP agreed within 0.05 eV on a centre and 1 point on a share nine times in ten, but another choice of orbitals often changes a share by 10 to 60% of itself, and typically moves a centre by 0.1 eV, or by 0.3 for an early metal's d and 0.7 for a metal's p."}, "notes": ["Our DFT code projects the states on free atoms' orbitals, made orthogonal by Löwdin's method, and our own script averages over energy, so counts and shares are approximate.", "A shell's centre is the mean energy of the middle 80% of its filled states, over all its element's atoms, and its marks are the means around their 10% and 90% points. Its count includes its share of the bonds, so a formally empty shell has one too.", "Energies are from the valence-band top, and states are counted down to −12 eV, or −17 for Cs 5p, Sc 3d, Np 6d and S 3p. A shell may have gaps between its marks, so its centre is a mean and needn't be a level. Weight in a distant band can pull a mark far out, and the centre too.", "In reality the 5f states of Np are much changed by spin–orbit coupling and by correlation, which are left out, so their figures are only a rough guide.", "The shares of the highest filled and the lowest empty state are means over any states that are degenerate with them. Those within 0.3 eV can differ, since a flatter band nearby can outweigh that state.", "The rest of the states lies in shells that aren't named, such as most elements' outer s, or in no orbital, as between the atoms. Most metals' empty p shells aren't projected on, so their neighbours' counts and shares take in part of that weight.", "The empty d shell of Cs isn't projected on, so the other atoms' shares take in part of that weight.", "The d shells of Sc and Np are wide enough to take in part of the neighbours' states, so their weight in the filled states can be too high.", "These states are calculated without spin–orbit coupling, which would split Cs 5p.", "The remaining notes are on the crystal's structure and ground state.", "A partly filled 5f shell has several states in r²SCAN, and a calculation can end in one that is up to 0.1 eV per atom above the lowest, with another gap and another ranking of the magnetic orders.", "The ground state's moments on neptunium are the spins alone, without the orbital moments that spin–orbit coupling brings. The real moments on neptunium, and their order, may be quite different, or they may vanish.", "r²SCAN puts the filled 5f levels of neptunium too high and the empty ones too low, so the real gap may be much wider than r²SCAN's.", "r²SCAN+rVV10 can choose the wrong magnetic order, or give one to a crystal that really has none."], "caution": "The crystal's structure or ground state is in some doubt; see the notes after the results.", "structure": {"cell": {"a": 3.9, "b": 20.799, "c": 10.072}, "sites": [["Cs", "4c", 0, 0.1622, 0.25], ["Sc", "4a", 0, 0, 0], ["Np", "4c", 0, 0.3841, 0.25], ["S", "4c", 0, 0.9779, 0.25], ["S", "8f", 0, 0.1985, 0.6467], ["S", "8f", 0, 0.4177, 0.5145]], "relaxed_in": "r²SCAN+rVV10", "starting_structure": "a guess, made by putting other elements into another crystal's structure, and relaxing or resizing it with learned potentials"}, "values": {"filled_shells": {"Cs 5p": {"electrons_per_atom": 6.0, "centre_eV": -8.49, "lower_mark_eV": -8.9, "upper_mark_eV": -7.9}, "Sc 3d": {"electrons_per_atom": 1.6, "centre_eV": null, "lower_mark_eV": null, "upper_mark_eV": -1.5}, "Np 6d": {"electrons_per_atom": 2.4, "centre_eV": null, "lower_mark_eV": null, "upper_mark_eV": -1.9}, "Np 5f": {"electrons_per_atom": 3.9, "centre_eV": -1.3, "lower_mark_eV": -2.7, "upper_mark_eV": -0.7}, "S 3p": {"electrons_per_atom": 4.5, "centre_eV": -2.9, "lower_mark_eV": -5.0, "upper_mark_eV": -1.3}}, "shares_within_0.3_eV_of_the_valence_band_top_percent": {"Np 5f": 47, "S 3p": 47, "Np 6d": 3, "Sc 3d": 2, "the rest": 2}, "shares_within_0.3_eV_of_the_conduction_band_bottom_percent": {"Np 5f": 83, "S 3p": 10, "Np 6d": 3, "Sc 3d": 2, "the rest": 2}, "shares_of_the_highest_filled_state_percent": {"S 3p": 57, "Np 5f": 41, "Np 6d": 1, "the rest": 1}, "shares_of_the_lowest_empty_state_percent": {"Np 5f": 90, "S 3p": 8, "Np 6d": 1, "the rest": 2}, "other_spins_edge_below_the_valence_band_top_eV": 0.66, "other_spins_edge_above_the_conduction_band_bottom_eV": 0.83, "top_and_bottom_have_opposite_spins": false}, "ground_state": {"method": "r²SCAN+rVV10", "program": "our DFT code", "energy_above_hull_meV_per_atom": 0, "magnetic_order": "ferromagnetic", "kind_of_order_is_decided_in_this_method": false}, "notes_on_the_results": {"notes": ["Part of Sc 3d lies far down, among the s bands, which pull its lower mark down to −9.4 eV, and can pull its centre too, which comes out at −3.09 eV, so neither is given as a value.", "Part of Np 6d lies far down, among the s bands, which pull its lower mark down to −13.0 eV, and can pull its centre too, which comes out at −5.01 eV, so neither is given as a value.", "The highest energy at which Cs 5p holds most of the states is −7.96 eV, and the next band begins 2.35 eV above that.", "The remaining notes are on the crystal's structure and ground state.", "The magnetic order is undecided, since the lowest states are too close to rank with confidence."]}, "run_times": {"this_property": ["Our DFT code, r²SCAN+rVV10 single point with density of states (16 atoms, 192 k-points, 1,350-point k-mesh for the density of states, spin-polarised): 4.3 min on 16 vCPUs (Intel Xeon)."]}}